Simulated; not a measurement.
{"formula": "Cs2TiTe2Se", "space_group": "P-1", "property": "orbital make-up of the electronic states", "method": {"name": "r²SCAN+rVV10, with Löwdin's projections of the states", "program": "our DFT code", "known_error": "In our tests on 61 crystals, our DFT code and VASP agreed within 0.05 eV on a centre and 1 point on a share nine times in ten, but another choice of orbitals often changes a share by 10 to 60% of itself, and typically moves a centre by 0.1 eV, or by 0.3 for an early metal's d and 0.7 for a metal's p."}, "notes": ["Our DFT code projects the states on free atoms' orbitals, made orthogonal by Löwdin's method, and our own script averages over energy, so counts and shares are approximate.", "A shell's centre is the mean energy of the middle 80% of its filled states, over all its element's atoms, and its marks are the means around their 10% and 90% points. Its count includes its share of the bonds, so a formally empty shell has one too.", "Energies are from the valence-band top, and states are counted down to −17 eV. A shell may have gaps between its marks, so its centre is a mean and needn't be a level. Weight in a distant band can pull a mark far out, and the centre too.", "The shares of the highest filled and the lowest empty state are means over any states that are degenerate with them. Those within 0.3 eV can differ, since a flatter band nearby can outweigh that state.", "The rest of the states lies in shells that aren't named, such as most elements' outer s, or in no orbital, as between the atoms. Most metals' empty p shells aren't projected on, so their neighbours' counts and shares take in part of that weight.", "The empty d shell of Cs isn't projected on, so the other atoms' shares take in part of that weight.", "These states are calculated without spin–orbit coupling, which would split Cs 5p, Se 4p and Te 5p.", "The remaining notes are on the crystal's structure and ground state.", "Without spin–orbit coupling, a narrow gap in r²SCAN+rVV10 of a compound of Sb, Te, Hg or Tl can be too wide as well as too narrow."], "values": {"filled_shells": {"Cs 5p": {"electrons_per_atom": 6.0, "centre_eV": -8.05, "lower_mark_eV": -8.2, "upper_mark_eV": -7.9}, "Ti 3d": {"electrons_per_atom": 2.7, "centre_eV": -1.67, "lower_mark_eV": -4.6, "upper_mark_eV": -0.8}, "Te 5s": {"electrons_per_atom": 1.8, "centre_eV": -9.71, "lower_mark_eV": -9.9, "upper_mark_eV": -8.7}, "Te 5p": {"electrons_per_atom": 4.8, "centre_eV": -1.0, "lower_mark_eV": -1.8, "upper_mark_eV": -0.2}, "Se 4p": {"electrons_per_atom": 4.8, "centre_eV": -2.43, "lower_mark_eV": -3.2, "upper_mark_eV": -1.3}}, "shares_within_0.3_eV_of_the_valence_band_top_percent": {"Te 5p": 82, "Se 4p": 10, "Ti 3d": 4, "the rest": 4}, "shares_within_0.3_eV_of_the_conduction_band_bottom_percent": {"Ti 3d": 86, "Se 4p": 3, "Te 5p": 3, "the rest": 8}, "shares_of_the_highest_filled_state_percent": {"Te 5p": 81, "Se 4p": 14, "Ti 3d": 2, "the rest": 3}, "shares_of_the_lowest_empty_state_percent": {"Ti 3d": 86, "Se 4p": 4, "Te 5p": 2, "the rest": 8}}, "structure": {"cell": {"a": 7.713, "b": 8.193, "c": 9.503, "alpha": 73.83, "beta": 70.59, "gamma": 68.42}, "sites": [["Cs", "2i", 0.0808, 0.1799, 0.1589], ["Cs", "2i", 0.3639, 0.5473, 0.3166], ["Ti", "2i", 0.3772, 0.0477, 0.6699], ["Te", "2i", 0.1485, 0.3527, 0.7282], ["Te", "2i", 0.3931, 0.8214, 0.9145], ["Se", "2i", 0.3048, 0.9328, 0.4894]], "relaxed_in": "r²SCAN+rVV10", "starting_structure": "a guess, made by putting other elements into another crystal's structure, and relaxing or resizing it with learned potentials"}, "ground_state": {"method": "r²SCAN+rVV10", "program": "our DFT code", "energy_above_hull_meV_per_atom": 32, "magnetic_order": "none"}, "notes_on_the_results": {"notes": ["The highest energy at which Cs 5p holds most of the states is −7.82 eV, and the next band begins 4.45 eV above that."]}, "run_times": {"this_property": ["Our DFT code, r²SCAN+rVV10 single point with density of states (12 atoms, 48 k-points, 448-point k-mesh for the density of states): 59 s on 16 vCPUs (AMD EPYC)."]}}